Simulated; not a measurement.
{"material": "I-4 ZnAl₂Se₄(100) on Pnma Sb₂S₃(100)", "family": "junctions of semiconductors and insulators", "design": {"substrate": "Sb2S3", "film": "ZnAl2Se4", "fit": 1}, "method": "One abrupt interface between two stoichiometric slabs in vacuum, at 0 K, with the film strained to the substrate. Indices are on the axes of each space group's standard setting. Each crystal was relaxed beforehand in r²SCAN+rVV10 in VASP. The learned potential PET-MAD ranked its faces and endings, and with D3 chose the arrangement, and but for magnetic metals and some other magnets set the film's thinning and inner displacements and each slab's far face, which DFT holds as they are. r²SCAN+rVV10 in our DFT code (PAW, 480 eV, dipole correction) relaxed up to 6 Å on each side of the interface, and the same atoms of each slab alone, for up to three pairs of endings. The values are those of the pair with the highest work of separation less the cost of its two cuts, which is the potential's less what the bare slabs gain in DFT. Band edges are those of the unstrained bulk crystals in HSE06, plus any spin–orbit shift from r²SCAN in VASP, lined up by the atoms' potentials in each slab's middle, and followed to the interface along any field there.", "check_against_measurements": {"summary": "The valence offsets were compared with published measurements on 103 pairs, whatever face was measured, and the conduction offsets on 40, many of them derived from measured gaps. They were 0.91 and 0.93 eV off (root mean square). Half of the valence offsets were within 0.38 eV, but 19 missed by over 1 eV, and the worst by 3.9 eV. Sorted afterwards, those with a face that is said to be made neutral by a partly filled plane, or with a warning of a field, did no better than predicting no change, and those with a gap of over 6 eV were about 1.2 eV off. The work and the dipole are unchecked. About a fifth of the library was added after this comparison: most of its magnets, ordered alloys and semimetals, every crystal of over 24 atoms, and those with Pr, Nd or a noble gas.", "properties": {"valence offset": {"bar": "missed, with a mean error in a change of 0.92 eV, against a bar of 0.35 and 1.76 for predicting no change", "least_change_taken_as_resolved": "0.95 eV"}, "conduction offset": {"bar": "missed, with a mean error in a change of 0.70 eV, against a bar of 0.35 and 1.42 for predicting no change", "least_change_taken_as_resolved": "0.95 eV"}}}, "known_limit": "Our DFT code often warns that a k-mesh, which is shifted off Γ, lacks the crystal's symmetry. For 107 bulk crystals with that warning, the HSE06 gaps were within 0.1 eV of VASP's. Its effect on the slabs is untested.", "warnings": ["Nothing tests how far the two crystals would react in time, or whether this interface could be grown. Other faces, endings or oxygen contents can give very different values."], "caution": "Some of these results are doubtful; see the notes after them.", "substrate": {"formula": "Sb2S3", "space_group": "Pnma", "lattice_lengths_A": [11.443, 3.839, 11.22], "face": "(100)", "cells_in_the_ending": 1, "outer_planes_before_relaxing": "S, SbS at 0.8 Å, SbS at 1.9 Å, SbS at 2.8 Å", "on_the_relaxed_bare_face": "each element's outermost atom lies at a depth of 0.0 Å for S and 0.7 Å for Sb", "hse06_gap_eV": 1.78, "r2scan_rvv10_gap_without_spin_orbit_coupling_eV": 1.47, "spin_orbit_coupling_included": true, "bare_ionisation_energy_eV": 5.78, "bare_electron_affinity_eV": 4.0}, "film": {"formula": "ZnAl2Se4", "space_group": "I-4", "lattice_lengths_A": [5.543, 5.543, 10.852], "face": "(100)", "cells_in_the_ending": 1, "outer_planes_before_relaxing": "Se₂, ZnAl₂ at 1.5 Å, Se₄ at 2.8 Å (the cut goes through a plane of Se₄, and leaves it partly filled, with Se₂)", "on_the_relaxed_bare_face": "each element's outermost atom lies at a depth of 0.0 Å for Se, 1.3 Å for Al and 1.8 Å for Zn", "note": "The lattice lengths are the unstrained crystal's, and the bare levels the strained film's.", "hse06_gap_eV": 3.23, "r2scan_rvv10_gap_without_spin_orbit_coupling_eV": 2.89, "spin_orbit_coupling_included": true, "bare_ionisation_energy_eV": 7.3, "bare_electron_affinity_eV": 4.08}, "fit": "2 cells of ZnAl₂Se₄(100) on 3 of Sb₂S₃(100), with [001] along [001], in 129.2 Å² and 218 atoms; the film is strained by +3.9% and +3.4% in the plane and −3.9% along its normal", "values": {"valence_offset_eV": -0.67, "conduction_offset_eV": 0.78, "work_of_separation_J_per_m2": 0.36, "shortest_distance_across_A": 2.25, "interface_dipole_eV": 0.85, "alignment": "straddling (type I), with the lower conduction edge in Sb₂S₃ and the higher valence edge in Sb₂S₃"}, "standard_errors": {}, "definitions": {"valence_offset_eV": "The film's valence edge less the substrate's.", "conduction_offset_eV": "The film's conduction edge less the substrate's.", "work_of_separation_J_per_m2": "The energy to part the interface into two relaxed slabs, with the film still strained.", "shortest_distance_across_A": "The shortest distance between an atom of the substrate and one of the film.", "interface_dipole_eV": "How far joining raises the film's levels against the substrate's, from where a common vacuum level puts them."}, "search": ["the learned potential PET-MAD, with D3's dispersion, relaxed 32 placings, and has a work of separation of 0.37 J/m² for this one", "Sb₂S₃ ends, before relaxing and in one cell of its face, in S, SbS at 0.8 Å, SbS at 1.9 Å, SbS at 2.8 Å", "ZnAl₂Se₄ ends, before relaxing and in one cell of its face, in Se₂, ZnAl₂ at 1.5 Å, Se₄ at 2.8 Å (the cut goes through a plane of Se₄, and leaves it partly filled, with Se₂)"], "other_endings": [], "bonding": "shortest distance across 2.25 Å (Al–S, the film's atom first); contacts within 1.17 times their covalent radii and 0.7 Å of both atoms' shortest: Al–S 0.8 per nm² at 2.25 Å, Zn–S 0.8 per nm² at 2.37 Å, Se–Sb 0.8 per nm² at 2.72 Å", "structure": {"cell_A": [[0.0, 11.22, 0.0], [-11.517, 0.0, 0.0], [0.0, 0.0, 56.0]], "symbols": "S Sb S S Sb Sb S S Sb S S Sb S S Sb Sb S S Sb S S Sb S S Sb Sb S S Sb S S Sb S S Sb Sb S S Sb S S Sb S S Sb Sb S S Sb S S Sb S S Sb Sb S S Sb S S Sb S S Sb Sb S S Sb S S Sb S S Sb Sb S S Sb S S Sb S S Sb Sb S S Sb S S Sb S S Sb Sb S S Sb S S Sb S S Sb Sb S S Sb S S Sb S S Sb Sb S S Sb S Se Se Zn Al Al Se Se Se Se Zn Al Al Se Se Se Se Zn Al Al Se Se Se Se Zn Al Al Se Se Se Se Zn Al Al Se Se Se Se Zn Al Al Se Se Se Se Zn Al Al Se Se Se Se Zn Al Al Se Se Se Se Zn Al Al Se Se Se Se Zn Al Al Se Se Se Se Zn Al Al Se Se Se Se Zn Al Al Se Se Se Se Zn Al Al Se Se Se Se Zn Al Al Se Se", "substrate_atoms": 120, "positions_from_the_learned_potential_A": [[-6.73, 2.08, 6.98], [-4.81, 0.43, 7.67], [-4.81, 4.95, 7.72], [-6.72, 9.77, 8.79], [-6.73, 3.83, 8.9], [-4.8, 7.6, 9.65], [-4.8, 1.31, 9.94], [-6.72, 6.25, 10.69], [-6.73, 10.8, 11.03], [-4.8, 9.02, 11.71], [-6.72, 3.47, 12.71], [-4.8, 5.22, 13.36], [-4.8, 0.68, 13.63], [-6.72, 6.98, 14.48], [-6.72, 1.95, 14.72], [-4.8, 9.27, 15.38], [-4.8, 4.24, 15.63], [-6.72, 10.54, 16.47], [-6.72, 6.0, 16.75], [-4.8, 7.75, 17.4], [-6.72, 2.14, 18.43], [-4.8, 0.39, 19.08], [-4.8, 4.93, 19.35], [-6.72, 9.85, 20.2], [-6.72, 3.66, 20.45], [-4.8, 7.56, 21.1], [-4.8, 1.37, 21.35], [-6.72, 6.29, 22.2], [-6.72, 10.83, 22.47], [-4.8, 9.08, 23.12], [-6.74, 3.31, 24.21], [-4.91, 4.94, 24.67], [-4.77, 0.51, 25.27], [-6.92, 7.32, 26.04], [-6.73, 1.75, 26.22], [-4.59, 9.29, 26.97], [-4.94, 4.39, 27.06], [-6.57, 10.37, 28.12], [-6.7, 6.0, 28.18], [-4.82, 7.61, 28.94], [-2.89, 2.08, 6.98], [-0.97, 0.43, 7.67], [-0.97, 4.95, 7.72], [-2.88, 9.77, 8.79], [-2.89, 3.83, 8.9], [-0.96, 7.6, 9.65], [-0.96, 1.31, 9.94], [-2.88, 6.25, 10.69], [-2.89, 10.8, 11.03], [-0.97, 9.02, 11.71], [-2.88, 3.47, 12.71], [-0.96, 5.22, 13.36], [-0.96, 0.68, 13.63], [-2.88, 6.98, 14.48], [-2.88, 1.95, 14.72], [-0.96, 9.27, 15.38], [-0.96, 4.24, 15.63], [-2.88, 10.54, 16.47], [-2.88, 6.0, 16.75], [-0.96, 7.75, 17.4], [-2.88, 2.14, 18.43], [-0.96, 0.39, 19.08], [-0.96, 4.93, 19.35], [-2.88, 9.85, 20.2], [-2.88, 3.66, 20.45], [-0.96, 7.56, 21.1], [-0.96, 1.37, 21.35], [-2.88, 6.29, 22.2], [-2.88, 10.83, 22.47], [-0.96, 9.08, 23.12], [-3.01, 3.38, 24.22], [-1.1, 5.51, 24.98], [-0.98, 0.67, 25.32], [-2.56, 7.11, 26.31], [-2.86, 1.96, 26.31], [-0.87, 9.28, 28.43], [-0.92, 4.08, 26.99], [-3.01, 10.56, 28.42], [-2.99, 5.92, 28.51], [-1.66, 7.57, 30.11], [-10.57, 2.08, 6.98], [-8.65, 0.43, 7.67], [-8.65, 4.95, 7.72], [-10.56, 9.77, 8.79], [-10.56, 3.83, 8.9], [-8.64, 7.6, 9.65], [-8.64, 1.31, 9.94], [-10.56, 6.25, 10.69], [-10.57, 10.8, 11.03], [-8.64, 9.02, 11.71], [-10.56, 3.47, 12.71], [-8.64, 5.22, 13.36], [-8.64, 0.68, 13.63], [-10.56, 6.98, 14.48], [-10.56, 1.95, 14.72], [-8.64, 9.27, 15.38], [-8.64, 4.24, 15.63], [-10.56, 10.54, 16.47], [-10.56, 6.0, 16.75], [-8.64, 7.75, 17.4], [-10.56, 2.14, 18.43], [-8.64, 0.39, 19.08], [-8.64, 4.93, 19.35], [-10.56, 9.85, 20.2], [-10.56, 3.66, 20.45], [-8.64, 7.56, 21.1], [-8.64, 1.37, 21.35], [-10.56, 6.29, 22.2], [-10.56, 10.83, 22.47], [-8.64, 9.08, 23.12], [-10.56, 3.49, 24.11], [-8.91, 5.36, 24.7], [-8.59, 0.58, 25.17], [-10.58, 7.06, 25.58], [-10.63, 2.14, 26.18], [-8.4, 9.12, 27.04], [-8.83, 4.45, 27.07], [-10.99, 10.69, 29.83], [-10.54, 6.06, 28.07], [-8.8, 7.7, 29.06], [-2.05, 4.73, 49.02], [-4.84, 1.95, 48.9], [-0.91, 5.61, 47.22], [-0.18, 1.04, 47.13], [-3.39, 3.4, 47.7], [-4.91, 10.28, 46.27], [-2.02, 7.59, 46.22], [-2.06, 1.99, 46.12], [-4.76, 4.68, 46.09], [-3.43, 0.46, 44.8], [-3.43, 6.2, 44.84], [-0.57, 8.93, 44.83], [-2.01, 4.71, 43.57], [-4.91, 2.0, 43.52], [-4.82, 7.6, 43.48], [-1.97, 10.29, 43.42], [-0.55, 6.12, 42.16], [-6.3, 0.55, 42.16], [-3.43, 3.34, 42.16], [-4.88, 10.29, 40.91], [-2.03, 7.61, 40.85], [-1.95, 1.99, 40.81], [-4.85, 4.68, 40.75], [-3.42, 0.51, 39.5], [-3.42, 6.16, 39.5], [-0.55, 8.95, 39.5], [-2.0, 4.68, 38.24], [-4.91, 2.0, 38.19], [-4.82, 7.6, 38.15], [-1.97, 10.29, 38.09], [-0.55, 6.12, 36.83], [-0.55, 0.55, 36.83], [-3.43, 3.34, 36.83], [-4.88, 10.26, 35.63], [-1.98, 7.67, 35.54], [-1.94, 1.98, 35.48], [-4.82, 4.74, 35.42], [-3.32, 0.35, 34.23], [-3.36, 6.24, 34.21], [-0.53, 8.97, 34.1], [-1.97, 4.79, 32.94], [-4.78, 1.92, 33.04], [-4.79, 7.65, 32.81], [-1.96, 10.27, 32.68], [-0.42, 6.12, 31.5], [-0.64, 0.64, 31.34], [-3.35, 3.3, 31.61], [-2.05, 2.08, 30.13], [-4.95, 4.49, 30.37], [-7.81, 4.73, 49.02], [-10.6, 1.95, 48.9], [-6.67, 5.61, 47.22], [-5.94, 1.04, 47.13], [-9.15, 3.4, 47.7], [-10.67, 10.28, 46.27], [-7.77, 7.59, 46.22], [-7.81, 1.99, 46.12], [-10.52, 4.68, 46.09], [-9.19, 0.46, 44.8], [-9.19, 6.2, 44.84], [-6.33, 8.93, 44.83], [-7.77, 4.71, 43.57], [-10.66, 2.0, 43.52], [-10.58, 7.6, 43.48], [-7.73, 10.29, 43.42], [-6.3, 6.12, 42.16], [-0.55, 0.55, 42.16], [-9.18, 3.34, 42.16], [-10.63, 10.29, 40.91], [-7.78, 7.61, 40.85], [-7.7, 1.99, 40.81], [-10.61, 4.68, 40.75], [-9.18, 0.51, 39.5], [-9.18, 6.16, 39.5], [-6.31, 8.95, 39.5], [-7.76, 4.68, 38.24], [-10.66, 2.0, 38.19], [-10.58, 7.6, 38.15], [-7.73, 10.29, 38.09], [-6.3, 6.12, 36.83], [-6.3, 0.55, 36.83], [-9.18, 3.34, 36.83], [-10.65, 10.26, 35.59], [-7.78, 7.62, 35.55], [-7.73, 1.94, 35.47], [-10.63, 4.69, 35.44], [-9.23, 0.43, 34.16], [-9.24, 6.23, 34.23], [-6.29, 8.95, 34.19], [-7.9, 4.69, 33.01], [-10.67, 1.88, 32.86], [-10.51, 7.67, 32.78], [-7.68, 10.26, 32.69], [-5.99, 5.72, 32.06], [-6.58, 0.98, 31.89], [-9.18, 3.23, 31.53], [-7.71, 1.99, 30.16], [-10.74, 4.43, 30.23]], "relaxed_positions_A": [[-6.73, 2.08, 6.98], [-4.81, 0.43, 7.67], [-4.81, 4.95, 7.72], [-6.72, 9.77, 8.79], [-6.73, 3.83, 8.9], [-4.8, 7.6, 9.65], [-4.8, 1.31, 9.94], [-6.72, 6.25, 10.69], [-6.73, 10.8, 11.03], [-4.8, 9.02, 11.71], [-6.72, 3.47, 12.71], [-4.8, 5.22, 13.36], [-4.8, 0.68, 13.63], [-6.72, 6.98, 14.48], [-6.72, 1.95, 14.72], [-4.8, 9.27, 15.38], [-4.8, 4.24, 15.63], [-6.72, 10.54, 16.47], [-6.72, 6.0, 16.75], [-4.8, 7.75, 17.4], [-6.72, 2.14, 18.43], [-4.8, 0.39, 19.08], [-4.8, 4.93, 19.35], [-6.72, 9.85, 20.2], [-6.72, 3.66, 20.45], [-4.8, 7.56, 21.1], [-4.8, 1.37, 21.35], [-6.72, 6.29, 22.2], [-6.72, 10.83, 22.47], [-4.8, 9.08, 23.12], [-6.75, 3.31, 24.22], [-4.91, 4.93, 24.68], [-4.77, 0.51, 25.26], [-6.91, 7.3, 26.03], [-6.74, 1.74, 26.24], [-4.58, 9.29, 26.97], [-4.96, 4.38, 27.07], [-6.57, 10.39, 28.08], [-6.69, 6.0, 28.19], [-4.83, 7.62, 28.94], [-2.89, 2.08, 6.98], [-0.97, 0.43, 7.67], [-0.97, 4.95, 7.72], [-2.88, 9.77, 8.79], [-2.89, 3.83, 8.9], [-0.96, 7.6, 9.65], [-0.96, 1.31, 9.94], [-2.88, 6.25, 10.69], [-2.89, 10.8, 11.03], [-0.97, 9.02, 11.71], [-2.88, 3.47, 12.71], [-0.96, 5.22, 13.36], [-0.96, 0.68, 13.63], [-2.88, 6.98, 14.48], [-2.88, 1.95, 14.72], [-0.96, 9.27, 15.38], [-0.96, 4.24, 15.63], [-2.88, 10.54, 16.47], [-2.88, 6.0, 16.75], [-0.96, 7.75, 17.4], [-2.88, 2.14, 18.43], [-0.96, 0.39, 19.08], [-0.96, 4.93, 19.35], [-2.88, 9.85, 20.2], [-2.88, 3.66, 20.45], [-0.96, 7.56, 21.1], [-0.96, 1.37, 21.35], [-2.88, 6.29, 22.2], [-2.88, 10.83, 22.47], [-0.96, 9.08, 23.12], [-3.01, 3.37, 24.22], [-1.1, 5.51, 24.97], [-0.99, 0.65, 25.33], [-2.57, 7.11, 26.32], [-2.87, 1.94, 26.3], [-0.89, 9.31, 28.41], [-0.93, 4.11, 27.0], [-3.02, 10.58, 28.44], [-2.98, 5.94, 28.52], [-1.65, 7.59, 30.1], [-10.57, 2.08, 6.98], [-8.65, 0.43, 7.67], [-8.65, 4.95, 7.72], [-10.56, 9.77, 8.79], [-10.56, 3.83, 8.9], [-8.64, 7.6, 9.65], [-8.64, 1.31, 9.94], [-10.56, 6.25, 10.69], [-10.57, 10.8, 11.03], [-8.64, 9.02, 11.71], [-10.56, 3.47, 12.71], [-8.64, 5.22, 13.36], [-8.64, 0.68, 13.63], [-10.56, 6.98, 14.48], [-10.56, 1.95, 14.72], [-8.64, 9.27, 15.38], [-8.64, 4.24, 15.63], [-10.56, 10.54, 16.47], [-10.56, 6.0, 16.75], [-8.64, 7.75, 17.4], [-10.56, 2.14, 18.43], [-8.64, 0.39, 19.08], [-8.64, 4.93, 19.35], [-10.56, 9.85, 20.2], [-10.56, 3.66, 20.45], [-8.64, 7.56, 21.1], [-8.64, 1.37, 21.35], [-10.56, 6.29, 22.2], [-10.56, 10.83, 22.47], [-8.64, 9.08, 23.12], [-10.59, 3.49, 24.12], [-8.92, 5.35, 24.69], [-8.63, 0.59, 25.18], [-10.58, 7.06, 25.57], [-10.64, 2.13, 26.19], [-8.41, 9.08, 27.04], [-8.83, 4.45, 27.08], [-10.99, 10.71, 29.81], [-10.54, 6.05, 28.06], [-8.78, 7.69, 29.08], [-2.05, 4.74, 49.02], [-4.84, 1.96, 48.9], [-0.91, 5.62, 47.22], [-0.18, 1.04, 47.13], [-3.39, 3.41, 47.71], [-4.91, 10.29, 46.27], [-2.02, 7.6, 46.22], [-2.06, 2.0, 46.12], [-4.76, 4.68, 46.09], [-3.43, 0.46, 44.8], [-3.43, 6.21, 44.84], [-0.57, 8.93, 44.83], [-2.01, 4.71, 43.57], [-4.91, 2.0, 43.52], [-4.82, 7.61, 43.48], [-1.97, 10.3, 43.42], [-0.54, 6.12, 42.16], [-6.3, 0.56, 42.16], [-3.43, 3.34, 42.16], [-4.88, 10.3, 40.91], [-2.03, 7.61, 40.85], [-1.95, 2.0, 40.81], [-4.85, 4.69, 40.75], [-3.42, 0.51, 39.5], [-3.42, 6.17, 39.5], [-0.55, 8.95, 39.5], [-2.0, 4.69, 38.24], [-4.91, 2.0, 38.19], [-4.82, 7.61, 38.15], [-1.97, 10.3, 38.09], [-0.54, 6.12, 36.83], [-0.55, 0.56, 36.83], [-3.43, 3.34, 36.83], [-4.88, 10.25, 35.63], [-1.98, 7.68, 35.55], [-1.94, 1.99, 35.48], [-4.82, 4.74, 35.42], [-3.32, 0.35, 34.24], [-3.36, 6.25, 34.21], [-0.53, 8.98, 34.11], [-1.97, 4.8, 32.94], [-4.78, 1.92, 33.03], [-4.79, 7.65, 32.81], [-1.95, 10.27, 32.68], [-0.41, 6.12, 31.5], [-0.63, 0.65, 31.34], [-3.34, 3.3, 31.6], [-2.05, 2.08, 30.12], [-4.98, 4.47, 30.37], [-7.81, 4.74, 49.02], [-10.6, 1.96, 48.9], [-6.67, 5.62, 47.22], [-5.94, 1.04, 47.13], [-9.15, 3.41, 47.71], [-10.66, 10.29, 46.27], [-7.77, 7.6, 46.22], [-7.81, 2.0, 46.12], [-10.52, 4.68, 46.09], [-9.19, 0.46, 44.8], [-9.19, 6.21, 44.84], [-6.33, 8.93, 44.83], [-7.77, 4.71, 43.57], [-10.66, 2.0, 43.52], [-10.58, 7.61, 43.48], [-7.73, 10.3, 43.42], [-6.3, 6.12, 42.16], [-0.55, 0.56, 42.16], [-9.18, 3.34, 42.16], [-10.63, 10.3, 40.91], [-7.78, 7.61, 40.85], [-7.7, 2.0, 40.81], [-10.61, 4.69, 40.75], [-9.18, 0.51, 39.5], [-9.18, 6.17, 39.5], [-6.31, 8.95, 39.5], [-7.75, 4.69, 38.24], [-10.66, 2.0, 38.19], [-10.58, 7.61, 38.15], [-7.73, 10.3, 38.09], [-6.3, 6.12, 36.83], [-6.3, 0.56, 36.83], [-9.18, 3.34, 36.83], [-10.65, 10.26, 35.6], [-7.78, 7.63, 35.55], [-7.73, 1.96, 35.47], [-10.63, 4.7, 35.44], [-9.23, 0.43, 34.16], [-9.24, 6.24, 34.23], [-6.29, 8.96, 34.19], [-7.9, 4.69, 33.01], [-10.67, 1.89, 32.86], [-10.51, 7.68, 32.78], [-7.68, 10.26, 32.69], [-5.98, 5.7, 32.08], [-6.58, 0.98, 31.88], [-9.18, 3.24, 31.52], [-7.73, 1.97, 30.15], [-10.75, 4.42, 30.23]], "largest_force_eV_per_A": 0.023}, "notes_on_the_results": {"warnings": ["ZnAl₂Se₄'s bare levels, and so the dipole, are those of its partly filled plane, and may be far from a real surface's. So may the line-up, where the crystals hardly bond.", "The joined cell has rearranged, moving an atom of S in Sb₂S₃ by 1.9 Å, and another search could end elsewhere.", "The crystals have begun to react or mix, and the values include that. These atoms have lost at least half of their shortest bonds to their own crystal, and are bonded to the other: 1 S of Sb₂S₃ (from Sb to Al)."]}, "run_times": ["structure search with the learned potential PET-MAD and D3 (218 atoms): 610 s on 16 vCPUs (AMD EPYC).", "r²SCAN+rVV10 potentials and edges of a bulk crystal in our DFT code, 2 runs (7 to 20 atoms): 6 to 7 s each on 16 vCPUs (AMD EPYC).", "HSE06 band edges of a bulk crystal in our DFT code, 2 runs (7 to 20 atoms): 12 to 18 s each on 16 vCPUs (AMD EPYC).", "r²SCAN+rVV10 relaxation of a slab in our DFT code, 3 runs (98 to 218 atoms): 225 to 435 s each on 16 vCPUs (Intel Xeon).", "r²SCAN+rVV10 single point of a slab in our DFT code, 3 runs (98 to 218 atoms): 100 to 384 s each on 16 vCPUs (Intel Xeon)."]}